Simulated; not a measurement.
{"material": "Fd-3m ZrW₂(100) on Fm-3m MnSe(100)", "family": "metals on semiconductors and insulators", "design": {"substrate": "MnSe", "film": "ZrW2", "fit": 1}, "method": "One abrupt interface between two stoichiometric slabs in vacuum, at 0 K, with the film strained to the substrate. Indices are on the axes of each space group's standard setting. Each crystal was relaxed beforehand in r²SCAN+rVV10 in VASP. The learned potential PET-MAD ranked its faces and endings, and with D3 chose the arrangement, and but for magnetic metals and some other magnets set the film's thinning and inner displacements and each slab's far face, which DFT holds as they are. r²SCAN+rVV10 in our DFT code (PAW, 480 eV, dipole correction) relaxed up to 6 Å on each side of the interface, and the same atoms of each slab alone, for up to three pairs of endings. The values are those of the pair with the highest work of separation less the cost of its two cuts, which is the potential's less what the bare slabs gain in DFT. Band edges are those of the unstrained bulk crystals in HSE06, plus any spin–orbit shift from r²SCAN in VASP, lined up by the atoms' potentials in each slab's middle, and followed to the interface along any field there.", "check_against_measurements": {"summary": "The barriers were compared with published measurements on 249 pairs, whatever face was measured and with a pair's two barriers related by its measured gap, and were 0.45 eV off for electrons and 0.53 for holes (root mean square), with the largest misses on wide gaps. Their differences between two substrates under one metal beat predicting none, though for electrons only narrowly without the gaps of over 5 eV, but those between two metals on one substrate didn't: they were 0.44 eV off against 0.38, though 70% of those measured at 0.2 eV or more had the right sign. The works were compared with those of 62 pairs, mostly from liquid drops on ceramics or glass and then raised by 28% (the median by which the solid metals' calculated surface energies exceed their liquids' measured surface tensions), and were 0.76 J/m² too high on average, most of all on nitrides, SiC and diamond, and their differences were worse than predicting none (1.04 against 0.54 J/m²). The dipole is unchecked. Where two metals' barriers were calculated to differ by 0.65 eV or more, the measured difference was typically a third of that, so a ranking of metals is the calculation's, and may not hold in real contacts. The 25 electron barriers that were calculated at 0.6 eV or less, with 1.5 eV or more for holes, were 0.5 eV too low on average. About a fifth of the library was added after this comparison: most of its magnets, ordered alloys and semimetals, every crystal of over 24 atoms, and those with Pr, Nd or a noble gas. Eleven electron barriers with those metals, seven of them Cr's, were then 0.77 eV off, or 0.43 without Cr on BN, which was 2.2 eV too low. Three more were stopped unfinished.", "properties": {"electron barrier": {"bar": "missed, with an error in a change of substrate of 0.63 eV, against a bar of 0.40 and 1.31 for predicting no change", "least_change_taken_as_resolved": "0.65 eV"}, "hole barrier": {"bar": "missed, with an error in a change of substrate of 0.80 eV, against a bar of 0.40 and 1.71 for predicting no change", "least_change_taken_as_resolved": "0.8 eV"}}, "failed": {"a barrier's change between two metals on one substrate": "an error of 0.44 eV, against a bar of 0.40 and 0.38 for predicting no change", "work of separation": "an error in a change of 1.04 J/m², against a bar of 0.45 and 0.54 for predicting no change"}}, "known_limit": "Against measurements of liquid metals on crystals with a gap, this method's works of separation did worse than predicting no change. They are those of ideal, clean faces, and can be many times the measured ones, above all on diamond, SiC and nitrides. Our DFT code often warns that a k-mesh, which is shifted off Γ, lacks the crystal's symmetry. For 107 bulk crystals with that warning, the HSE06 gaps were within 0.1 eV of VASP's. Its effect on the slabs is untested.", "warnings": ["HSE06 can miss a magnet's gap by over 1 eV. It makes those of iron(III)'s and chromium(III)'s oxides too wide, and those of manganese(II)'s compounds too narrow.", "Nothing tests how far the two crystals would react in time, or whether this interface could be grown. Other faces, endings or oxygen contents can give very different values."], "caution": "Some of these results are doubtful; see the notes after them.", "substrate": {"formula": "MnSe", "space_group": "Fm-3m", "lattice_lengths_A": [5.398, 5.398, 5.398], "face": "(100)", "cells_in_the_ending": 1, "outer_planes_before_relaxing": "Mn₂Se₂, Mn₂Se₂ at 2.7 Å", "on_the_relaxed_bare_face": "each element's outermost atom lies at a depth of 0.0 Å for Se and 0.3 Å for Mn", "space_group_note": "The group is that without the spins. The cell was relaxed in a magnetic order of lower symmetry.", "hse06_gap_eV": 2.2, "r2scan_rvv10_gap_without_spin_orbit_coupling_eV": 1.45, "spin_orbit_coupling_included": true, "bare_ionisation_energy_eV": 4.96, "bare_electron_affinity_eV": 2.76}, "film": {"formula": "ZrW2", "space_group": "Fd-3m", "lattice_lengths_A": [7.607, 7.607, 7.607], "face": "(100)", "cells_in_the_ending": 1, "outer_planes_before_relaxing": "W₂, Zr at 1.0 Å, W₂ at 1.9 Å, Zr at 2.9 Å", "on_the_relaxed_bare_face": "each element's outermost atom lies at a depth of 0.0 Å for W and 0.8 Å for Zr", "note": "The lattice lengths are the unstrained crystal's, and the bare levels the strained film's.", "bare_work_function_eV": 4.16}, "fit": "2 cells of ZrW₂(100) on 2 of MnSe(100), with [010] along [01-1], in 58.3 Å² and 114 atoms; the film is strained by +0.4% and +0.3% in the plane and −0.3% along its normal", "values": {"electron_barrier_eV": 1.13, "hole_barrier_eV": 1.06, "work_of_separation_J_per_m2": 3.19, "shortest_distance_across_A": 2.64, "interface_dipole_eV": 0.27}, "standard_errors": {}, "definitions": {"electron_barrier_eV": "The substrate's conduction edge less the Fermi level.", "hole_barrier_eV": "The Fermi level less the substrate's valence edge.", "work_of_separation_J_per_m2": "The energy to part the interface into two relaxed slabs, with the film still strained.", "shortest_distance_across_A": "The shortest distance between an atom of the substrate and one of the film.", "interface_dipole_eV": "How far joining raises the film's levels against the substrate's, from where a common vacuum level puts them."}, "search": ["the learned potential PET-MAD, with D3's dispersion, relaxed 32 placings of 2 pairs of endings, and has a work of separation of 2.52 J/m² for this one", "MnSe ends, before relaxing and in one cell of its face, in Mn₂Se₂, Mn₂Se₂ at 2.7 Å", "ZrW₂ ends, before relaxing and in one cell of its face, in W₂, Zr at 1.0 Å, W₂ at 1.9 Å, Zr at 2.9 Å", "the potential has no spin, and was given Mg in place of Mn"], "other_endings": ["1 more pair of endings gave no result in DFT"], "bonding": "shortest distance across 2.64 Å (W–Se, the film's atom first); contacts within 1.17 times their covalent radii and 0.7 Å of both atoms' shortest: W–Se 13.7 per nm² at 2.64–2.67 Å, W–Mn 27.5 per nm² at 2.75–3.14 Å, Zr–Se 3.4 per nm² at 2.87 Å, Zr–Mn 10.3 per nm² at 3.09–3.33 Å", "magnetism": ["bulk MnSe is antiferromagnetic, with 4.4 µB on Mn, which came lowest from 3 collinear starts in VASP's r²SCAN before it was relaxed, by 59 meV for each magnetic atom; longer and non-collinear orders weren't tried, and the real crystal's may differ", "in our DFT code's spheres, which differ from VASP's, its magnetic atoms nearest the interface have 3.9 µB on Mn, against 4.3 µB on Mn at the bare face; inside the slab they have 4.4 µB on Mn", "MnSe's cells are counted as magnetic ones, and its slab's moments needn't cancel", "MnSe's spin–orbit shifts are for one arbitrary direction of its spins", "with spins started as in the bulk, the joined cell has 0.1 µB, and its parts 0.0"], "moments_of_the_structures_atoms_bohr_magnetons": [4.36, 0.02, -4.36, -0.02, 4.38, -0.01, -4.38, 0.01, 4.36, 0.0, -4.36, -0.0, 4.35, -0.0, -4.35, 0.0, 4.35, 0.0, -4.35, -0.0, 4.35, -0.0, -4.35, -0.0, 4.35, 0.0, -4.37, 0.0, 4.37, -0.01, -4.34, 0.01, 4.01, -0.01, -4.01, 0.0, 4.36, 0.02, -4.36, -0.02, 4.38, -0.01, -4.38, 0.01, 4.36, 0.0, -4.36, -0.0, 4.35, -0.0, -4.35, 0.0, 4.35, 0.0, -4.35, -0.0, 4.35, 0.0, -4.35, 0.0, 4.37, -0.0, -4.35, -0.0, 4.34, -0.01, -4.37, 0.01, 3.87, -0.0, -3.87, 0.01, -0.0, -0.14, 0.14, -0.0, 0.0, 0.0, 0.0, 0.01, -0.01, -0.0, -0.0, -0.0, -0.01, 0.03, 0.03, 0.01, -0.06, -0.04, 0.03, -0.08, -0.01, 0.01, -0.14, 0.16, -0.0, 0.0, -0.0, 0.0, 0.0, -0.0, 0.0, 0.0, 0.0, 0.01, -0.03, -0.03, -0.01, 0.06, 0.04, -0.03, 0.08, 0.01], "structure": {"cell_A": [[0.0, 7.63, 0.0], [-7.639, 0.0, 0.0], [0.0, 0.0, 50.4]], "symbols": "Mn Se Mn Se Mn Se Mn Se Mn Se Mn Se Mn Se Mn Se Mn Se Mn Se Mn Se Mn Se Mn Se Mn Se Mn Se Mn Se Mn Se Mn Se Mn Se Mn Se Mn Se Mn Se Mn Se Mn Se Mn Se Mn Se Mn Se Mn Se Mn Se Mn Se Mn Se Mn Se Mn Se Mn Se Mn Se Mn Se Zr W W Zr W W Zr W W Zr W W Zr W W Zr W W Zr W W Zr W W Zr W W Zr W W Zr W W Zr W W Zr W W Zr W W", "substrate_atoms": 72, "positions_from_the_learned_potential_A": [[-3.82, 7.61, 7.39], [-1.91, 1.88, 7.17], [-3.82, 3.79, 7.39], [-1.91, 5.69, 7.17], [-1.91, 1.88, 9.92], [-3.82, 3.79, 10.03], [-1.91, 5.7, 9.92], [-3.82, 7.6, 10.03], [-3.82, 3.79, 12.74], [-1.91, 5.7, 12.74], [-3.82, 7.6, 12.74], [-1.91, 1.88, 12.74], [-1.91, 5.7, 15.44], [-3.82, 7.61, 15.44], [-1.91, 1.88, 15.44], [-3.82, 3.79, 15.44], [-3.82, 7.61, 18.14], [-1.91, 1.89, 18.14], [-3.82, 3.8, 18.14], [-1.91, 5.7, 18.14], [-1.91, 1.89, 20.84], [-3.82, 3.8, 20.84], [-1.91, 5.71, 20.84], [-3.82, 7.62, 20.84], [-3.82, 3.81, 23.53], [-1.91, 5.71, 23.53], [-3.82, 7.62, 23.53], [-1.91, 1.9, 23.53], [-1.89, 5.69, 26.18], [-3.8, 7.6, 26.37], [-1.95, 1.94, 26.18], [-3.85, 3.84, 26.31], [-3.59, 7.4, 28.93], [-2.02, 2.02, 28.97], [-7.41, 3.59, 28.93], [-1.78, 5.59, 29.47], [-0.0, 7.61, 7.39], [-5.73, 1.88, 7.17], [-0.0, 3.79, 7.39], [-5.73, 5.69, 7.17], [-5.73, 1.88, 9.92], [-0.0, 3.79, 10.03], [-5.73, 5.7, 9.92], [-0.0, 7.6, 10.03], [-7.64, 3.79, 12.74], [-5.73, 5.7, 12.74], [-7.64, 7.6, 12.74], [-5.73, 1.88, 12.74], [-5.73, 5.7, 15.44], [-7.64, 7.61, 15.44], [-5.73, 1.88, 15.44], [-7.64, 3.79, 15.44], [-7.64, 7.61, 18.14], [-5.73, 1.89, 18.14], [-7.64, 3.8, 18.14], [-5.73, 5.7, 18.14], [-5.73, 1.89, 20.84], [-7.64, 3.8, 20.84], [-5.73, 5.71, 20.84], [-7.64, 7.62, 20.84], [-7.64, 3.81, 23.53], [-5.73, 5.71, 23.53], [-7.64, 7.62, 23.53], [-5.73, 1.9, 23.53], [-5.77, 5.76, 26.18], [-0.03, 0.02, 26.3], [-5.7, 1.88, 26.18], [-7.62, 3.79, 26.36], [-0.59, 0.58, 30.47], [-5.6, 1.78, 29.47], [-4.41, 4.4, 30.47], [-5.84, 5.83, 28.97], [-6.41, 6.4, 43.23], [-5.46, 3.52, 42.46], [-3.53, 5.45, 42.47], [-4.5, 0.67, 41.57], [-5.45, 5.44, 40.63], [-3.54, 3.53, 40.63], [-6.41, 2.58, 39.69], [-5.45, 7.35, 38.74], [-3.55, 1.62, 38.73], [-4.5, 4.48, 37.79], [-5.45, 1.62, 36.84], [-7.36, 3.53, 36.84], [-2.59, 2.57, 35.88], [-5.45, 3.53, 34.93], [-3.54, 5.44, 34.93], [-0.68, 4.49, 33.99], [-5.44, 5.42, 33.05], [-3.52, 3.51, 33.04], [-6.43, 2.59, 32.12], [-5.43, 7.34, 31.15], [-3.53, 1.61, 31.15], [-2.59, 2.58, 43.23], [-1.64, 7.34, 42.46], [-7.35, 1.64, 42.47], [-0.68, 4.48, 41.57], [-1.63, 1.63, 40.63], [-7.36, 7.34, 40.63], [-2.59, 6.39, 39.69], [-1.63, 3.54, 38.74], [-7.37, 5.43, 38.73], [-0.68, 0.67, 37.79], [-1.63, 5.44, 36.84], [-3.54, 7.35, 36.84], [-6.41, 6.39, 35.88], [-1.63, 7.34, 34.93], [-7.36, 1.62, 34.93], [-4.5, 0.67, 33.99], [-1.62, 1.61, 33.05], [-7.34, 7.33, 33.04], [-2.61, 6.41, 32.12], [-1.62, 3.52, 31.15], [-7.35, 5.42, 31.15]], "relaxed_positions_A": [[-3.82, 7.61, 7.39], [-1.91, 1.88, 7.17], [-3.82, 3.79, 7.39], [-1.91, 5.69, 7.17], [-1.91, 1.88, 9.92], [-3.82, 3.79, 10.03], [-1.91, 5.7, 9.92], [-3.82, 7.6, 10.03], [-3.82, 3.79, 12.74], [-1.91, 5.7, 12.74], [-3.82, 7.6, 12.74], [-1.91, 1.88, 12.74], [-1.91, 5.7, 15.44], [-3.82, 7.61, 15.44], [-1.91, 1.88, 15.44], [-3.82, 3.79, 15.44], [-3.82, 7.61, 18.14], [-1.91, 1.89, 18.14], [-3.82, 3.8, 18.14], [-1.91, 5.7, 18.14], [-1.91, 1.89, 20.84], [-3.82, 3.8, 20.84], [-1.91, 5.71, 20.84], [-3.82, 7.62, 20.84], [-3.82, 3.81, 23.53], [-1.91, 5.71, 23.53], [-3.82, 7.62, 23.53], [-1.91, 1.9, 23.53], [-1.88, 5.69, 26.22], [-3.79, 7.61, 26.37], [-1.95, 1.96, 26.21], [-3.85, 3.84, 26.22], [-3.59, 7.36, 29.0], [-1.97, 1.96, 28.93], [-7.4, 3.54, 29.0], [-1.78, 5.62, 29.41], [-0.0, 7.61, 7.39], [-5.73, 1.88, 7.17], [-0.0, 3.79, 7.39], [-5.73, 5.69, 7.17], [-5.73, 1.88, 9.92], [-0.0, 3.79, 10.03], [-5.73, 5.7, 9.92], [-0.0, 7.6, 10.03], [-7.64, 3.79, 12.74], [-5.73, 5.7, 12.74], [-7.64, 7.6, 12.74], [-5.73, 1.88, 12.74], [-5.73, 5.7, 15.44], [-7.64, 7.61, 15.44], [-5.73, 1.88, 15.44], [-7.64, 3.79, 15.44], [-7.64, 7.61, 18.14], [-5.73, 1.89, 18.14], [-7.64, 3.8, 18.14], [-5.73, 5.7, 18.14], [-5.73, 1.89, 20.84], [-7.64, 3.8, 20.84], [-5.73, 5.71, 20.84], [-7.64, 7.62, 20.84], [-7.64, 3.81, 23.53], [-5.73, 5.71, 23.53], [-7.64, 7.62, 23.53], [-5.73, 1.9, 23.53], [-5.77, 5.78, 26.21], [-0.03, 0.02, 26.22], [-5.7, 1.88, 26.22], [-7.61, 3.8, 26.37], [-0.61, 0.61, 30.53], [-5.6, 1.81, 29.41], [-4.43, 4.43, 30.53], [-5.79, 5.77, 28.93], [-6.41, 6.4, 43.16], [-5.46, 3.53, 42.4], [-3.53, 5.45, 42.4], [-4.5, 0.67, 41.51], [-5.45, 5.44, 40.56], [-3.54, 3.53, 40.56], [-6.41, 2.58, 39.62], [-5.45, 7.36, 38.67], [-3.55, 1.62, 38.67], [-4.5, 4.49, 37.72], [-5.45, 1.63, 36.77], [-7.36, 3.54, 36.77], [-2.59, 2.58, 35.82], [-5.46, 3.53, 34.87], [-3.54, 5.45, 34.86], [-0.69, 4.5, 33.89], [-5.45, 5.44, 32.97], [-3.53, 3.53, 32.97], [-6.43, 2.61, 32.04], [-5.45, 7.35, 31.05], [-3.54, 1.61, 31.05], [-2.59, 2.59, 43.16], [-1.64, 7.34, 42.4], [-7.35, 1.64, 42.4], [-0.68, 4.49, 41.51], [-1.63, 1.63, 40.56], [-7.36, 7.35, 40.56], [-2.59, 6.4, 39.62], [-1.63, 3.54, 38.67], [-7.37, 5.44, 38.67], [-0.68, 0.67, 37.72], [-1.63, 5.44, 36.77], [-3.54, 7.35, 36.77], [-6.41, 6.4, 35.82], [-1.64, 7.35, 34.87], [-7.36, 1.63, 34.86], [-4.51, 0.69, 33.89], [-1.63, 1.62, 32.97], [-7.35, 7.35, 32.97], [-2.62, 6.42, 32.04], [-1.63, 3.54, 31.05], [-7.36, 5.43, 31.05]], "largest_force_eV_per_A": 0.042}, "notes_on_the_results": {"warnings": ["The joined cell has rearranged, moving an atom of Mn in MnSe by 1.8 Å, and another search could end elsewhere."]}, "run_times": ["structure search with the learned potential PET-MAD and D3 (114 atoms): 188 s on 16 vCPUs (AMD EPYC).", "r²SCAN+rVV10 potentials and edges of a bulk crystal in our DFT code (4 atoms): 10 s on 16 vCPUs (AMD EPYC).", "HSE06 band edges of a bulk crystal in our DFT code (4 atoms): 18 s on 16 vCPUs (AMD EPYC).", "r²SCAN+rVV10 relaxation of a slab in our DFT code, 4 runs (42 to 114 atoms): 60 to 2,305 s each on 16 vCPUs (AMD EPYC, Intel Xeon).", "r²SCAN+rVV10 single point of a slab in our DFT code (114 atoms): 4,243 s on 60 vCPUs (Intel Xeon).", "r²SCAN+rVV10 single point of a slab in our DFT code, 3 runs (42 to 72 atoms): 31 to 155 s each on 16 vCPUs (AMD EPYC, Intel Xeon).", "r²SCAN+rVV10 relaxation of a slab in our DFT code (114 atoms): 5,662 s on 16 vCPUs (Intel Xeon)."]}